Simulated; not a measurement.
{"formula": "Y2Mg3Cu9", "space_group": "C222", "property": "plasma frequency and Fermi velocity", "method": {"name": "r²SCAN", "program": "The DFT code and BoltzTraP2 26.3.1", "known_error": "In our tests on 28 metals, its plasma frequencies missed the measured ones by 13% in the median and were mostly too high, most of all in the magnets Fe and FeSn, at 1.7 and 2.6 times the measured."}, "notes": ["BoltzTraP2 interpolated the bands from 2948 irreducible k-points. The sums over the Fermi surface are at 300 K, without spin–orbit coupling. The plasma frequency is Drude's, unscreened. All electrons are taken to have one mean free path λ, which isn't calculated. Correlations that make electrons heavier are left out."], "values": {"plasma_frequency_eV": 4.63, "rms_fermi_velocity_1e5_m_per_s": 5.29, "resistivity_times_mean_free_path_1e-16_ohm_m2": 13.4, "lowest_plasma_frequency_eV": 4.3, "highest_plasma_frequency_eV": 4.81, "resistivity_times_mean_free_path_along_best_axis_1e-16_ohm_m2": 12.6, "resistivity_times_mean_free_path_along_worst_axis_1e-16_ohm_m2": 15.0}, "structure": {"cell": {"a": 5.133, "b": 9.226, "c": 9.21}, "sites": [["Y", "4k", 0.25, 0.25, 0.7476], ["Mg", "2a", 0, 0, 0], ["Mg", "2b", 0, 0.5, 0], ["Mg", "2c", 0.5, 0, 0.5], ["Cu", "2d", 0, 0, 0.5], ["Cu", "4k", 0.25, 0.25, 0.066], ["Cu", "4k", 0.25, 0.25, 0.4403], ["Cu", "8l", 0.2646, 0.4374, 0.2559]], "relaxed_in": "r²SCAN", "starting_structure": "a guess, made by putting other elements into a known structure and scaling its cell"}, "ground_state": {"method": "r²SCAN", "program": "dft", "energy_above_hull_meV_per_atom": 67, "magnetic_order": "none"}, "notes_on_the_results": {"notes": ["The plasma frequency is 4.81 eV along b, 4.75 along c and 4.30 along a, with a root mean square of 4.63. On their own k-mesh, these sums have 0.46 states per eV and atom at the Fermi level.", "The resistivity times λ is 12.6 × 10⁻¹⁶ Ω m² along b, 12.8 along c and 15.0 along a, with a harmonic mean of 13.4."]}, "run_times": {"this_property": ["r²SCAN single point with band energies, 14 runs (14 atoms, 256 k-points): from 28 s (bands at 75 k-points) to 2.6 min (bands at 590 k-points) on 16 vCPUs, summing to 19 min.", "BoltzTraP2, band interpolation and Boltzmann transport, 5 runs (14 atoms): from 4 s (7 bands, 75 irreducible k-points) to 59 s (8 bands, 2,948 irreducible k-points) on 4 vCPUs (AMD EPYC), summing to 83 s.", "Together these used 5.2 vCPU-hours."]}}